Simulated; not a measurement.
{"series": "Adsorption of the methylchlorosilanes on β-Si₃N₄(0001) with 6.0 NH₂ and 6.0 NH per nm²", "what_changes": "the number of Cl", "about": "These values are gathered from the members' own records, and the series may have further members that aren't given here. A pair of members is compared in the methods that have both. The methods disagree on it if two put it in opposite orders, each by more than any stated margin, and it's otherwise too close to tell if one is within that margin. Signs are counted likewise. A percentage is null where the mean size is within the margin. Agreement between methods doesn't show that they're right.", "quantities": [{"quantity": "adsorption energy, in eV", "methods_and_checks": ["Plane-wave PAW DFT, with one adsorbate in a periodic slab's cell. A learned potential proposed the poses, r²SCAN+rVV10 relaxed the best, and the other functionals took its lowest structure, which they relaxed again on metals and left as it was elsewhere, so another form may be lower in them. Each value is for the lowest structure found in which the adsorbate stays whole, counted from the clean slab and the free adsorbate, and is negative for binding. A member that reacted in every start, or in effect in its lowest structure, is missing. Reactions weren't searched for and no barrier was calculated, so a member with no remark on a lower product may be only metastable too. Members can also differ in their cell, as each one's coverage shows, and unlike surfaces in their slab's thickness and in how fully they're ended."], "members": [{"member": "SiMe4", "note": "0.7 per nm²; no bond to the surface; its class is unchecked against measurements", "r²SCAN+rVV10": -0.42, "rev-vdW-DF2": -0.36, "RPBE-D3": -0.46, "HSE06-D3": -0.48, "ωB97M-V": -0.45}, {"member": "SiMe3Cl", "note": "0.7 per nm²; no bond to the surface; its class is unchecked against measurements", "r²SCAN+rVV10": -0.44, "rev-vdW-DF2": -0.4, "RPBE-D3": -0.47, "HSE06-D3": -0.52, "ωB97M-V": -0.47}, {"member": "SiMe2Cl2", "note": "0.7 per nm²; no bond to the surface; its class is unchecked against measurements", "r²SCAN+rVV10": -0.44, "rev-vdW-DF2": -0.4, "RPBE-D3": -0.48, "HSE06-D3": -0.53, "ωB97M-V": -0.47}, {"member": "SiMeCl3", "note": "0.7 per nm²; no bond to the surface; its class is unchecked against measurements", "r²SCAN+rVV10": -0.44, "rev-vdW-DF2": -0.39, "RPBE-D3": -0.47, "HSE06-D3": -0.52, "ωB97M-V": -0.47}, {"member": "SiCl4", "note": "0.7 per nm²; Si bonded to the surface's N at 1.72 Å, hydrogen-bonded, with 1 N–H bond of the slab opened; its class is unchecked against measurements", "r²SCAN+rVV10": -0.6, "rev-vdW-DF2": -0.52, "RPBE-D3": -0.49, "HSE06-D3": -0.82, "ωB97M-V": -0.63}], "agreement": {"margin": 0.05, "all methods": {"on_each_member's_sign": {"agree": 5, "disagree": 0}, "on_each_pair's_order": {"agree": 0, "disagree": 0, "too_close_to_tell": 10}}, "rev-vdW-DF2 against r²SCAN+rVV10": {"on_each_member's_sign": {"agree": 5, "disagree": 0}, "on_each_pair's_order": {"agree": 4, "disagree": 0, "too_close_to_tell": 6}, "mean_difference": 0.054, "mean_absolute_difference_as_percent_of_the_mean_size": 11.5, "mean_absolute_difference_in_changes_between_members_as_percent_of_their_mean_size": 27.8}, "RPBE-D3 against r²SCAN+rVV10": {"on_each_member's_sign": {"agree": 5, "disagree": 0}, "on_each_pair's_order": {"agree": 0, "disagree": 0, "too_close_to_tell": 10}, "mean_difference": -0.006, "mean_absolute_difference_as_percent_of_the_mean_size": 10.7, "mean_absolute_difference_in_changes_between_members_as_percent_of_their_mean_size": 86.1}, "HSE06-D3 against r²SCAN+rVV10": {"on_each_member's_sign": {"agree": 5, "disagree": 0}, "on_each_pair's_order": {"agree": 4, "disagree": 0, "too_close_to_tell": 6}, "mean_difference": -0.106, "mean_absolute_difference_as_percent_of_the_mean_size": 22.6, "mean_absolute_difference_in_changes_between_members_as_percent_of_their_mean_size": 91.7}, "ωB97M-V against r²SCAN+rVV10": {"on_each_member's_sign": {"agree": 5, "disagree": 0}, "on_each_pair's_order": {"agree": 4, "disagree": 0, "too_close_to_tell": 6}, "mean_difference": -0.03, "mean_absolute_difference_as_percent_of_the_mean_size": 6.4, "mean_absolute_difference_in_changes_between_members_as_percent_of_their_mean_size": 0.0}}}]}